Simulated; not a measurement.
{"property": "nucleation of a metal on a surface: a small cluster, flat against heaped", "metal": "Ag", "atoms": 2, "substrate": "bare ZrN(100)", "series": ["Ag clusters on bare ZrN(100), by the number of atoms", "Clusters of 2 atoms on bare ZrN(100), by the metal", "Clusters of 2 Ag atoms, by the substrate"], "slab": "The slab was cut from the bulk crystal, with 4 atomic layers. The lowest 2 are held at the bulk's places. Its cell has 104 atoms. ", "method": "Plane-wave PAW DFT, with a dipole correction, a 3×3 k-mesh and 0.15 eV of Gaussian smearing, from which the energies are extrapolated to none. r²SCAN+rVV10 (cutoff 510 eV) chose the structures. RPBE (510 eV) and PBEsol (510 eV) relaxed those again wherever they give a value, with no wider search. All are on r²SCAN+rVV10's lattice. In the DFT code each final energy had a search for lower electronic states with collinear spins, which doesn't try every magnetic order. There is no spin–orbit, zero-point or thermal term, and no vibrations were calculated. The free atom is in each method's lowest state, which needn't be the real atom's.", "search": "The learned potentials PET-MAD-S v1.6.0 and PET-OMat-S v1.0.0 (with D3) and a third one relaxed 350 random, grown and altered starts, and any that split or came within 4.3 Å of its periodic image was dropped. r²SCAN+rVV10 at 450 eV on a 2×2 k-mesh shifted off Γ began to relax 10 of their low structures, and went on with 5, of which 4 had the full settings. A potential also chose some of the relaxations' steps, but every structure here ends on DFT's own forces (at most 0.06 eV/Å, or 0.08 in the other relaxed methods).", "definitions": "A cluster is heaped if an atom sits on top of others, or stands over 1.2 Å above one and clearly further from the slab, so an upright one counts. Any other is called flat, and can be tilted, puckered or even three-dimensional. Either may be a saddle. One under which a bond of the slab has parted counts apart, as reacted. Reactions, alloying and defects weren't searched for. But for their difference, the energies are of the lower of flat and heaped, and a positive binding is a gain.", "known_errors": "This method missed our own marks against measurements. In r²SCAN+rVV10, dimers' binding on metals had a median error of 47% (0.09 eV; always guessing the measured median gives 34%), too strong in 6 of 14, with the right sign in 10 of 11 changes over 0.1 eV. Lone atoms' binding, nearly all on metals, had a median error of 26% (0.53 eV; always guessing the measured median gives 15%), too strong in 21 of 26, with the right sign in 48 of 62 changes over 0.1 eV. Whether the flat cluster of six is the lower gave the observed wetting in 50 of 59 pairs, and wrongly said 'wets' in 9 and 'does not wet' in 0, while guessing that metals alone are wetted gets 50. No nitride, silica or passivated face was among these. A search of twice the effort from another seed, on 25 random pairs of this sort, ended over 0.1 eV lower for 8 of 129 structures and as much higher for 1 (by at most 1.2 eV, or 11% of that one's binding against free atoms). It found 6 forms that the first hadn't, and missed 3. With a denser mesh (and a metal one layer thicker) or a wider sheet, the binding per atom of 12 clusters of four against free atoms moved by at most 0.09 eV (2%). Heaped less flat moved by at most 0.11 eV (10% of its mean size), but for one case whose new search missed the lowest heap, by 2.0 eV.", "doubts": ["Some of these results are doubtful; see the notes after them."], "energies_eV": {"heaped less flat, for the whole cluster (positive if flat is lower)": {"r²SCAN+rVV10": 0.86, "RPBE": 0.52, "PBEsol": 0.52}, "binding per atom, against lone adatoms": {"r²SCAN+rVV10": 0.09, "RPBE": -0.02, "PBEsol": 0.09}, "binding of the last atom, against a lone adatom": {"r²SCAN+rVV10": 0.18, "RPBE": -0.04, "PBEsol": 0.18}, "energy per atom over the bulk metal": {"r²SCAN+rVV10": 0.96, "RPBE": 0.57, "PBEsol": 1.05}, "binding per atom, against free atoms": {"r²SCAN+rVV10": 2.21, "RPBE": 1.45, "PBEsol": 2.03}}, "agreement_on_the_sign": {"heaped less flat, for the whole cluster (positive if flat is lower)": "all 3 methods agree", "binding per atom, against lone adatoms": "too close to tell, as a value is within 0.04 eV of zero"}, "structures_in_r²SCAN+rVV10": {"surface_cell_ang": [[11.67, 0.0], [0.0, 11.67]], "flat": {"shape": "a line", "raised_atoms": 0, "distances_between_neighbours_ang": [2.78], "each_atom's_nearest_in_the_slab_ang": ["Zr 3.02, Zr 3.02, N 3.04, N 3.25", "Zr 3.02, Zr 3.02, N 3.04, N 3.25"], "heights_over_the_clean_slab's_highest_atom_but_H_ang": [2.51, 2.51], "largest_move_of_a_slab_atom_but_H_ang": 0.19, "bader_charge_e": -1.02, "atoms'_Hirshfeld_moments_muB": [0.0, 0.0], "moment_of_the_cell_muB": 0.0, "work_function_eV": 3.23, "binding_within_the_cluster_lifted_off_and_frozen_eV": 1.61, "binding_of_that_frozen_cluster_to_the_slab_eV": 2.81, "distance_to_its_periodic_image_ang": 9.5, "atoms_from_its_middle_ang": ["Ag 1.15 -0.78 0.00", "Ag -1.15 0.78 0.00"], "nearest_slab_atoms_ang": ["Zr 0.47 -2.24 -2.55", "Zr -0.46 2.24 -2.55", "Zr 2.24 0.43 -2.55", "Zr -2.24 -0.43 -2.55", "N 0.00 0.00 -2.70", "N -2.74 1.83 -2.64", "N 2.74 -1.83 -2.64"]}, "heaped": {"shape": "a line", "raised_atoms": 1, "distances_between_neighbours_ang": [2.53], "each_atom's_nearest_in_the_slab_ang": ["N 4.68", "N 2.16"], "heights_over_the_clean_slab's_highest_atom_but_H_ang": [4.59, 2.07], "largest_move_of_a_slab_atom_but_H_ang": 0.08, "bader_charge_e": -0.36, "atoms'_Hirshfeld_moments_muB": [0.0, 0.0], "moment_of_the_cell_muB": 0.0, "work_function_eV": 2.86, "binding_within_the_cluster_lifted_off_and_frozen_eV": 1.78, "binding_of_that_frozen_cluster_to_the_slab_eV": 1.78, "distance_to_its_periodic_image_ang": 11.7, "atoms_from_its_middle_ang": ["Ag 0.09 0.07 1.26", "Ag -0.09 -0.07 -1.26"], "nearest_slab_atoms_ang": ["N -0.12 -0.10 -3.41", "Zr 2.17 0.36 -3.45", "Zr -0.58 2.19 -3.45", "Zr 0.33 -2.38 -3.45", "Zr -2.41 -0.55 -3.45"]}}, "lone_adatom": {"binding_against_the_free_atom_eV": {"r²SCAN+rVV10": 2.12, "RPBE": 1.47, "PBEsol": 1.94}, "in_r²SCAN+rVV10": {"each_atom's_nearest_in_the_slab_ang": ["Zr 3.01, Zr 3.01, N 3.10, N 3.13"], "heights_over_the_clean_slab's_highest_atom_but_H_ang": [2.51], "largest_move_of_a_slab_atom_but_H_ang": 0.13, "bader_charge_e": -0.6, "atoms'_Hirshfeld_moments_muB": [0.0], "moment_of_the_cell_muB": 0.0, "work_function_eV": 2.9}}, "free_atom's_unpaired_electrons": {"r²SCAN+rVV10": 1.0, "RPBE": 1.0, "PBEsol": 1.0}, "bulk_metal_cohesive_energy_eV": {"r²SCAN+rVV10": 3.17, "RPBE": 2.02, "PBEsol": 3.09}, "clean_slab_in_r²SCAN+rVV10": {"work_function_eV": 2.29}, "notes_on_the_results": {"doubts": ["The program questioned the state or energy of the heaped cluster in r²SCAN+rVV10 (density_in_vacuum), the heaped cluster in RPBE (density_in_vacuum) and the heaped cluster in PBEsol (density_in_vacuum)."]}, "run_times": ["relaxations with a learned potential, and not DFT, 5 runs (105 to 106 atoms): 1 to 4 s each on one shared H100.", "search for a cluster's structures on the learned potential PET-MAD-S v1.6.0, 2 runs (105 to 106 atoms): 143 to 346 s each on 8 vCPUs (AMD EPYC).", "search for a cluster's structures on the learned potential PET-OMat-S v1.0.0, 2 runs (105 to 106 atoms): 152 to 198 s each on 8 vCPUs (AMD EPYC).", "r²SCAN+rVV10 points of a first look at a cluster, in the DFT code, 7 runs (105 to 106 atoms): 85 to 211 s each on 8 vCPUs (AMD EPYC, AMD EPYC 9755).", "r²SCAN+rVV10 points of a first look at a cluster (first steps chosen on PET-MAD-S v1.6.0, corrected to them), in the DFT code, 5 runs (105 to 106 atoms): 90 to 233 s each on 8 vCPUs (AMD EPYC, AMD EPYC 9755, Intel Xeon).", "r²SCAN+rVV10 points of a first look at a cluster (first steps chosen on PET-OMat-S v1.0.0, corrected to them), in the DFT code, 5 runs (105 to 106 atoms): 89 to 214 s each on 8 vCPUs (AMD EPYC, AMD EPYC 9755, Intel Xeon).", "r²SCAN+rVV10 points that relax a cluster (first steps chosen on PET-MAD-S v1.6.0, corrected to them), in the DFT code, 3 runs (105 to 106 atoms): 110 to 226 s each on 8 vCPUs (AMD EPYC, AMD EPYC 9755).", "r²SCAN+rVV10 points that relax a cluster, with the search for lower states, in the DFT code, 2 runs (106 atoms): 627 to 1,514 s each on 32 vCPUs (AMD EPYC, AMD EPYC 9755).", "r²SCAN+rVV10 points that relax a cluster, with the search for lower states (first steps chosen on PET-MAD-S v1.6.0, corrected to them), in the DFT code, 2 runs (105 to 106 atoms): 440 to 1,673 s each on 32 vCPUs (AMD EPYC).", "r²SCAN+rVV10 points that relax a cluster, with the search for lower states (first steps chosen on PET-OMat-S v1.0.0, corrected to them), in the DFT code (106 atoms): 477 s on 32 vCPUs (AMD EPYC).", "RPBE points that relax a cluster, with the search for lower states, in the DFT code (106 atoms): 263 s on 32 vCPUs (AMD EPYC).", "PBEsol points that relax a cluster, with the search for lower states, in the DFT code (106 atoms): 767 s on 32 vCPUs (Intel Xeon).", "r²SCAN+rVV10 single points of a cluster lifted off its slab, with the search for lower states, in the DFT code, 2 runs (2 atoms): 23 to 31 s each on 8 vCPUs (AMD EPYC, AMD EPYC 9755).", "RPBE points that relax a cluster, with the search for lower states (first steps chosen on PET-OMat-S v1.0.0, corrected to them), in the DFT code (106 atoms): 511 s on 32 vCPUs (Intel Xeon).", "PBEsol points that relax a cluster, with the search for lower states (first steps chosen on PET-OMat-S v1.0.0, corrected to them), in the DFT code (106 atoms): 532 s on 32 vCPUs (Intel Xeon).", "r²SCAN+rVV10 relaxation of a clean slab (104 atoms): 687 s on 16 vCPUs (AMD EPYC).", "test of whether clusters break a slab's bonds, on the learned potential PET-MAD-S v1.6.0 (108 atoms): 155 s on 4 vCPUs (AMD EPYC).", "test of whether clusters break a slab's bonds, on the learned potential PET-OMat-S v1.0.0 (108 atoms): 97 s on 4 vCPUs (AMD EPYC).", "drawing of a cluster's random starts, 14 runs (105 to 110 atoms): 2 to 5 s each on 4 vCPUs (AMD EPYC, Intel Xeon).", "r²SCAN+rVV10 points that relax a cluster (first steps chosen on PET-OMat-S v1.0.0, corrected to them), in the DFT code (105 atoms): 216 s on 8 vCPUs (AMD EPYC).", "RPBE relaxation of a clean slab, 2 runs (104 atoms): 42 to 784 s each on 16 vCPUs (AMD EPYC).", "RPBE points that relax a cluster, with the search for lower states (first steps chosen on PET-MAD-S v1.6.0, corrected to them), in the DFT code (105 atoms): 595 s on 32 vCPUs (AMD EPYC 9755).", "PBEsol relaxation of a clean slab, 2 runs (104 atoms): 45 to 915 s each on 16 vCPUs (AMD EPYC).", "PBEsol points that relax a cluster, with the search for lower states (first steps chosen on PET-MAD-S v1.6.0, corrected to them), in the DFT code (105 atoms): 376 s on 32 vCPUs (Intel Xeon).", "r²SCAN+rVV10 single point of a clean slab, with the search for lower states, in the DFT code (104 atoms): 641 s on 16 vCPUs (AMD EPYC).", "r²SCAN+rVV10 states of a free atom in the DFT code (1 atoms): 31 s on 8 vCPUs (AMD EPYC).", "r²SCAN+rVV10 relaxation of a bulk metal in the DFT code (1 atoms): 9 s on 8 vCPUs (AMD EPYC).", "RPBE single point of a clean slab, with the search for lower states, in the DFT code (104 atoms): 380 s on 16 vCPUs (AMD EPYC).", "RPBE states of a free atom in the DFT code (1 atoms): 11 s on 8 vCPUs (AMD EPYC).", "RPBE relaxation of a bulk metal in the DFT code (1 atoms): 8 s on 8 vCPUs (AMD EPYC).", "PBEsol single point of a clean slab, with the search for lower states, in the DFT code (104 atoms): 379 s on 16 vCPUs (AMD EPYC).", "PBEsol states of a free atom in the DFT code (1 atoms): 12 s on 8 vCPUs (AMD EPYC).", "PBEsol relaxation of a bulk metal in the DFT code (1 atoms): 8 s on 8 vCPUs (AMD EPYC)."]}